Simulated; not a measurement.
{"material": "Ruddlesden–Popper Ca₃Hf₂O₇, stress-free", "wanted": "its energy against competing phases", "series": ["Ruddlesden–Popper A₃Hf₂O₇, stress-free: A changes", "Ruddlesden–Popper Ca₃M₂O₇, stress-free: M changes", "Ruddlesden–Popper Caₙ₊₁HfₙO₃ₙ₊₁, stress-free: n changes"], "method": "Plane-wave PAW DFT in VASP 6.6.1 (a patched build, r10), at 0 K and without spin, in a neutral periodic cell, Ca₆Hf₄O₁₄. It has a cutoff of 600 eV, mostly the GW potentials, a correction for Pulay stress, and 16 k-points, moved a quarter of a step off Γ. The learned potential PET-MAD searched for distortions from 34 shaken starts, and PBEsol relaxed its lowest minimum. Each functional relaxed the atoms and the lattice itself, and went on downhill wherever a vibration at Γ was unstable, alone or with a strain, whose stiffness was taken from the learned potential. So only distortions with this cell's period were tried. Each other phase has its own search and relaxations, in a cell and on a k-mesh of its own. HSE06's energies are for the r²SCAN+rVV10 structures, as PBEsol's on a fine k-mesh plus the hybrid's change from it on a coarse one.", "definitions": "A formula unit is that of the undoped host, Ca₃Hf₂O₇, with its share of any added or missing atoms. Energies have no zero-point or thermal part, and no surfaces. A cell's framework is the bonds of the cations on Hf's sites, up to 1.3 times each one's mean length. The cell counts as its phase while it keeps most of the ideal framework's bonds, gains few others, and keeps roughly its shape, so it may be tilted, distorted, or rebuilt around a dopant. Coordinations are Hoppe's effective ones. Other compounds of these elements, which weren't tried, may lie lower.", "known_errors": ["These energies have no check against measurements for such oxides.", "In four cases, finer k-meshes moved these energies by up to 1.5 meV per formula unit (6% of that difference), and HSE06's by up to 4 meV (1% of that one).", "The learned potential slightly favours polar forms. Of the first 135 cells that were searched again from another seed, two ended lower, by 1 and 4 meV per formula unit. "], "a_formula_unit_could_split_into": {"perovskite CaHfO₃": 2.0, "rock-salt CaO": 1.0}, "its energy over the compounds into which it could split, in meV per formula unit": {"r²SCAN+rVV10": 295.9, "PBEsol": 211.3, "LDA": 278.6, "HSE06": 182.1, "methods_agree_on_the_sign": "yes"}, "each_phase_in_r²SCAN+rVV10": {"Ruddlesden–Popper": {"space_group": "Cmc2_1", "a_b_c_A": [4.003, 4.003, 19.729], "volume_per_formula_unit_A3": 158.04, "mean_bond_A_and_coordination": {"Ca": [2.387, 5.7], "Hf": [2.082, 6.0]}, "framework's_bonds": {"ideal": 24, "lost": 0, "new": 0}, "largest_shift_from_an_ideal_site_A": 0.68, "HSE06_gap_eV": 6.2}, "perovskite CaHfO₃": {"space_group": "Pnma", "a_b_c_A": [3.98, 3.98, 3.971], "volume_per_formula_unit_A3": 62.87, "mean_bond_A_and_coordination": {"Ca": [2.443, 6.4], "Hf": [2.079, 6.0]}, "framework's_bonds": {"ideal": 24, "lost": 0, "new": 0}, "largest_shift_from_an_ideal_site_A": 0.62, "HSE06_gap_eV": 6.17}, "rock-salt CaO": {"space_group": "Fm-3m", "a_b_c_A": [4.777, 4.777, 4.777], "volume_per_formula_unit_A3": 27.25, "mean_bond_A_and_coordination": {"Ca": [2.388, 6.0]}, "framework's_bonds": {"ideal": 48, "lost": 0, "new": 0}, "largest_shift_from_an_ideal_site_A": 0.0, "HSE06_gap_eV": 5.34}}, "run_times": ["a search with the learned potential PET-MAD, 3 runs (16 to 24 atoms): 34 to 96 s each on 16 vCPUs (AMD EPYC, Intel Xeon).", "PBEsol relaxation in VASP, 6 runs (16 to 24 atoms): 96 to 320 s each on 16 vCPUs (AMD EPYC).", "PBEsol forces on displaced atoms in VASP, 7 runs (16 to 24 atoms): 248 to 861 s each on 16 vCPUs (AMD EPYC, Intel Xeon).", "r²SCAN+rVV10 relaxation in VASP, 3 runs (16 to 24 atoms): 703 to 951 s each on 16 vCPUs (AMD EPYC).", "PBEsol permittivity and Born charges by perturbation theory in VASP, 4 runs (16 to 24 atoms): 519 to 1,148 s each on 16 vCPUs (AMD EPYC).", "r²SCAN+rVV10 forces on displaced atoms in VASP, 8 runs (16 to 24 atoms): 487 to 966 s each on 16 vCPUs (AMD EPYC).", "r²SCAN+rVV10 relaxation under constant forces in VASP, 2 runs (24 atoms): 835 to 1,079 s each on 16 vCPUs (AMD EPYC).", "r²SCAN+rVV10 levels on a fine mesh in VASP (24 atoms): 223 s on 16 vCPUs (AMD EPYC).", "PBEsol relaxation under constant forces in VASP, 2 runs (24 atoms): 213 to 255 s each on 16 vCPUs (AMD EPYC, Intel Xeon).", "PBEsol levels on a fine mesh in VASP, 4 runs (16 to 24 atoms): 114 to 206 s each on 16 vCPUs (AMD EPYC, Intel Xeon).", "LDA relaxation in VASP, 3 runs (16 to 24 atoms): 184 to 308 s each on 16 vCPUs (AMD EPYC).", "LDA forces on displaced atoms in VASP, 5 runs (16 to 24 atoms): 131 to 1,028 s each on 16 vCPUs (AMD EPYC).", "LDA permittivity and Born charges by perturbation theory in VASP (24 atoms): 924 s on 16 vCPUs (AMD EPYC).", "LDA relaxation under constant forces in VASP, 2 runs (24 atoms): 177 to 249 s each on 16 vCPUs (AMD EPYC, Intel Xeon).", "LDA levels on a fine mesh in VASP (24 atoms): 117 s on 16 vCPUs (AMD EPYC).", "HSE06 single point in VASP, 3 runs (16 to 24 atoms): 238 to 564 s each on 32 vCPUs (AMD EPYC, Intel Xeon).", "dielectric-dependent hybrid single point in VASP (24 atoms): 804 s on 32 vCPUs (Intel Xeon)."]}